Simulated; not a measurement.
{"what": "One Ar atom of 50 eV hits bare Si(100), with buckled dimers (p(2×2)), along the normal, as an ion from a plasma would", "aimed_at": "point 1 of an evenly scattered sequence", "series": "Other records change one of the energy, the projectile, the angle, the aim and the surface.", "method": "Born–Oppenheimer dynamics on r²SCAN forces from plane-wave PAW DFT in VASP, at a cutoff of 400 eV, with the PAW files Si_GW, H_GW and Ar_GW, the Γ point, Gaussian smearing of 0.08 eV and no dipole correction. Our script moved the atoms by velocity Verlet, with a varying time step. The slab was relaxed in r²SCAN, to forces of 0.04 eV/Å, and starts at rest, with no thermal or zero-point motion. The Ar arrives as a neutral atom with 50 eV far from the surface, and stands for an ion that has been neutralised on its way in. The atoms at the slab's back are on weak springs, with friction and a mass of at least 16 daltons, so that they take up the shock as a deep solid would. Atoms over 6.1 Å to the side of the first contact have a weaker friction, which takes up what would have spread sideways, unless the projectile has touched them or they're off their sites. Spin-polarised states are tried as atoms come loose. They're also tried every 70 steps while a bond is broken. If a trial's state is lower, and the atom or group that gains the moment is loose, that gets the difference back as motion, having been pulled back by too high a state. Otherwise the difference is lost. Whatever comes clear of the slab is taken out of the cell, and its energy is corrected for the rest of its way by calculating it and the slab apart. The run ends 60 fs after the last atom had 1 eV or was on its way out, or at a limit of time or steps. It goes on for up to 510 fs after the hardest collision while a halogen, or a projectile heavier than He, is driven in and most of the energy is potential, since it may then rebound. If a bond has changed, an atom other than H is over 2 Å from its place, or the slab has gained or lost an atom, it's then relaxed with its back held, which is a sudden quench.", "surface": "The slab was cut from the bulk crystal, with 7 atomic layers and an H-capped back. The lowest 2 layers and their H are held. The p(2×2) buckling stands in for the real face's closely related c(4×2). For this impact it was repeated sideways, to 2 times the area and thickened by 2.7 Å of its crystal. The cell is Si₁₄₄H₃₂, over 236 Å², and 11.9 Å thick. Here only 64 atoms count as its back, and the rest are free.", "known_errors": "This is one trajectory, and no yield or mean. The first collision changes smoothly with the aim and the energy, but what leaves and what damage stays can change wholly with a shift of a few tenths of an Å, as a real surface's vibrations would bring. The surface is undamaged, where one under a plasma is soon disordered. The electrons stay in their ground state, so an ion's neutralisation energy and any heating of the electrons are left out. Along the part of its path that lies no more than 1 Å outside the slab, Lindhard and Scharff's formula puts the projectile's loss to them at 2.5 eV (5% of its energy), which is only a rough guide for so slow an atom. The usual cells' sizes and frictions were tested with the learned potential NEP89 and a ZBL repulsion, on 780 impacts of Ar at 25 to 75 eV on 13 surfaces, against cells of about 800 to 1,500 atoms, which for the amorphous ones were wider but no deeper. The projectile's fate was the same in 97%, and the energy that it kept differed by a mean 0.4% of the impact's. Where either cell lost an atom off its top, both lost as many in about 70%. The counts of broken bonds differed by 28% of their mean. This sort of impact hasn't been checked against measurements.", "depths": "Depths count down from the host's top, which is the highest atom of its own elements in the slab at rest, outside any loose molecule, and are negative above that. Bonds are judged by distance.", "first_atoms_near_the_line_of_flight_in_r²SCAN": [{"atom": "Si", "depth_Å": 0.0, "off_the_line_by_Å": 1.79, "bonded_to": "3 Si", "its_shortest_bond_Å": 2.32}, {"atom": "Si", "depth_Å": 1.43, "off_the_line_by_Å": 0.84, "bonded_to": "4 Si", "its_shortest_bond_Å": 2.33}, {"atom": "Si", "depth_Å": 2.67, "off_the_line_by_Å": 1.49, "bonded_to": "4 Si", "its_shortest_bond_Å": 2.38}, {"atom": "Si", "depth_Å": 4.08, "off_the_line_by_Å": 1.92, "bonded_to": "4 Si", "its_shortest_bond_Å": 2.37}], "outcome_in_r²SCAN": "The Ar is reflected, and keeps 3.41 eV (6.8% of its energy). Nothing else leaves within 429 fs. Once relaxed, atoms of the slab that have moved by over 1 Å: 11 Si (the deepest began 4.1 Å beneath the host's top), of which 2 took a like atom's place. The furthest move is 4.57 Å. Bonds between its remaining atoms that are broken: 11 Si–Si. New ones: 22 Si–Si (2.36 to 2.72 Å).", "the_trajectory_in_r²SCAN": {"fs": 429, "steps": 183, "the_projectile's_greatest_depth_Å": 2.78, "its_closest_approaches_Å": {"Si": 1.51}, "falls_to_a_lower_electronic_state": ["0.12 eV at 96 fs"], "what_came_clear": [{"what": "Ar", "through": "the top", "clear_after_fs": 363, "kinetic_energy_far_away_eV": 3.41, "degrees_from_the_normal": 39, "turned_by_degrees": 141, "cost_of_the_rest_of_its_way_when_taken_out_eV": 0.02}], "greatest_kinetic_energy_of_one_of_the_slab's_atoms_eV": {"Si": {"in_the_trajectory": 12.03, "from_a_head-on_collision_of_two_free_atoms": 48.48}}, "where_the_energy_is_at_the_end_eV": {"the_motion_of_all_that_left": 3.41, "the_motion_of_all_that_stayed": 10.01, "potential_energy": 21.92, "taken_up_by_friction": 14.57, "lost_in_changes_of_electronic_state": 0.12, "lost_by_the_total's_error": -0.02}, "some_steps": {"columns": ["fs", "the projectile's depth, Å", "its kinetic energy, eV", "its nearest atom, Å", "the slab's kinetic energy, eV", "the potential energy, eV"], "rows": [[0.8, -3.32, 49.99, "Si 3.77", 0.0, 0.01], [5.0, -2.67, 49.89, "Si 3.21", 0.0, 0.12], [9.2, -2.02, 49.42, "Si 2.70", 0.0, 0.6], [13.4, -1.37, 48.0, "Si 2.28", 0.04, 2.0], [17.8, -0.72, 44.81, "Si 2.00", 0.27, 4.98], [22.3, -0.08, 39.32, "Si 1.79", 1.16, 9.58], [27.3, 0.54, 28.01, "Si 1.51", 6.53, 15.59], [74.9, 2.1, 3.2, "Si 2.35", 20.26, 26.58], [207.0, 1.98, 2.62, "Si 2.85", 11.38, 30.22], [279.0, -0.12, 3.16, "Si 2.83", 10.06, 27.42], [357.0, -2.56, 3.44, "Si 4.09", 11.86, 22.43], [399.0, null, null, null, 11.34, 21.59]]}}, "the_hardest_collision": {"about": "The step with the greatest force on the projectile, before anything had left. Its potential energy counts from the slab at rest and the projectile far away, and is a single point in each method on r²SCAN's structures. ", "fs": 27.3, "depth_Å": 0.54, "nearest_atom": "Si", "distance_Å": 1.51, "r²SCAN_force_eV_per_Å": 40.7, "the_projectile's_kinetic_energy_eV": 28.01, "potential_energy_eV": {"r²SCAN": 15.59, "r²SCAN+rVV10": 15.42, "PBEsol": 14.68, "RPBE": 16.06}, "the_methods'_spread": "1.38 eV, which is 3% of the impact's energy"}, "afterwards": {"about": "The slab was relaxed in r²SCAN to forces of 0.03 eV/Å, which can leave a few tenths of an eV of strain. The lasting energy is that of this slab, and of each atom or group that was taken out, relaxed and at rest, over the untouched slab's and the free projectile's. The other methods' are single points on r²SCAN's structures. One k-point couples the damage to its periodic images, so each method's value includes +1.43 eV, by which a shifted 2×2 mesh changes r²SCAN's on the same structures.", "lasting_energy_eV (negative is downhill)": {"r²SCAN": 11.71, "r²SCAN+rVV10": 11.56, "PBEsol": 9.43, "RPBE": 10.31}, "methods_on_its_sign": "they agree", "starting_places_with_no_like_atom_within_1_Å": "9 Si", "the_furthest_moves_of_over_1_Å": ["Si from -1.32 2.18 -2.98 to -4.14 4.79 -5.46", "Si from -0.12 0.83 -1.43 to 2.64 0.57 -3.91", "Si from 3.65 -5.51 0.00 to 6.26 -6.93 0.78", "Si from 2.09 -3.95 -0.71 to 4.25 -6.01 -0.16", "Si from 2.91 -1.90 -1.45 to 4.45 -3.70 -0.85", "Si from -0.88 4.45 -0.01 to -0.50 3.40 -1.96", "Si from 2.73 0.85 -4.08 to 4.03 1.96 -5.24", "Si from 5.31 -4.60 -1.43 to 6.51 -5.25 -0.85", "Si from -2.53 3.54 -1.45 to -2.64 2.60 -2.32", "Si from 0.69 2.89 -0.71 to 0.92 1.92 -0.86"]}, "starting_structure": {"about": "36 atoms at and beneath the first contact, relaxed in r²SCAN. All places are in Cartesian Å, with x and y from the aim, and z from the host's top. The line of flight crosses x = y = 0 at z = 1.99.", "cell": [[10.872, 10.872, 0.0], [-10.872, 10.872, 0.0], [0.0, 0.0, 25.9]], "r²SCAN_gap_on_these_k-points_eV": 0.43, "atoms": ["Si -1.78 -0.08 0.00", "Si 3.65 5.36 0.00", "Si -0.88 4.45 -0.01", "Si 4.55 -0.98 -0.01", "Si -6.32 -0.98 -0.01", "Si -0.88 -6.42 -0.01", "Si -4.76 -2.54 -0.70", "Si 0.69 2.89 -0.71", "Si 2.09 -3.95 -0.71", "Si -3.34 1.48 -0.71", "Si -0.12 0.83 -1.43", "Si -2.70 -1.73 -1.43", "Si 2.74 3.70 -1.44", "Si 2.91 -1.90 -1.45", "Si -2.53 3.54 -1.45", "Si 0.04 -4.76 -1.45", "Si -5.40 0.67 -1.45", "Si 5.47 0.67 -1.45", "Si 0.04 6.11 -1.45", "Si -1.33 -3.25 -2.67", "Si 1.39 -0.53 -2.67", "Si 4.11 2.19 -2.68", "Si -1.32 2.18 -2.98", "Si -4.04 -0.53 -2.98", "Si 1.39 4.90 -2.98", "Si 4.11 -3.25 -2.98", "Si 0.05 -1.92 -4.08", "Si 2.73 0.85 -4.08", "Si -2.71 -4.59 -4.08", "Si -2.66 0.81 -4.31", "Si 0.01 3.57 -4.31", "Si -1.27 -0.59 -5.55", "Si 1.41 2.17 -5.55", "Si 1.37 -3.23 -5.55", "Si 4.05 -0.48 -5.55", "Si 0.05 0.81 -6.90"]}, "run_times": ["r²SCAN relaxation in VASP (176 atoms): 1,310 s on 32 vCPUs (Intel Xeon).", "single points of a free atom or molecule in VASP, in several spin states (r²SCAN) (1 atoms): 32 s on 16 vCPUs (AMD EPYC).", "a leg of a r²SCAN trajectory in VASP, 6 runs (177 atoms): 2,147 to 7,453 s each on 32 vCPUs (AMD EPYC).", "r²SCAN relaxation in VASP, after an impact (176 atoms): 8,932 s on 32 vCPUs (AMD EPYC).", "single points in VASP (r²SCAN, r²SCAN+rVV10, PBEsol, RPBE), 3 runs (176 to 177 atoms): 286 to 1,439 s each on 32 vCPUs (AMD EPYC).", "single points of a free atom or molecule in VASP, in several spin states (r²SCAN, r²SCAN+rVV10, PBEsol, RPBE) (1 atoms): 54 s on 16 vCPUs (AMD EPYC).", "single point in VASP (r²SCAN), 2 runs (176 atoms): 540 to 1,260 s each on 32 vCPUs (AMD EPYC, Intel Xeon).", "r²SCAN single point in VASP, with Bader's charges by critic2 (176 atoms): 283 s on 32 vCPUs (AMD EPYC)."]}